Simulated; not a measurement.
{"formula": "Mg3NiIn3Ge2", "space_group": "P-62m", "property": "Bader charges", "method": {"name": "r²SCAN, with Bader's analysis of the density", "program": "our DFT code", "known_error": "In our tests on over 100 crystals, our DFT code's and VASP's mean charges of an element differed by 0.01 e in the median, and by about 0.3 e at most, in perchlorates, where our DFT code's match a calculation with all the electrons."}, "notes": ["A Bader charge is not an oxidation state: in a salt it's usually smaller, and in an alloy it also counts how the atoms share the space.", "Our own script averages the atoms' charges, and gives any maximum of the density on a bond between two like atoms of a non-metal or metalloid to those atoms.", "Electrons between the atoms, as in an electride, count as an atom's unless the density has a maximum there."], "values": {"mean_charges_e": {"Mg": 1.58, "Ni": -1.26, "In": -0.07, "Ge": -1.64}, "mean_basin_volumes_Å3": {"Mg": 7.0, "Ni": 20.7, "In": 23.6, "Ge": 32.5}}, "structure": {"cell": {"a": 7.176, "c": 3.985}, "sites": [["Mg", "3f", 0.3878, 0, 0], ["Ni", "1a", 0, 0, 0], ["In", "3g", 0.7518, 0, 0.5], ["Ge", "2d", "1/3", "2/3", 0.5]], "relaxed_in": "r²SCAN", "starting_structure": "a guess, made by putting other elements into a known structure and scaling its cell"}, "ground_state": {"method": "r²SCAN", "program": "our DFT code", "energy_above_hull_meV_per_atom": 107, "magnetic_order": "none"}, "run_times": {"this_property": ["Our DFT code, r²SCAN single point with Bader charges (9 atoms, 637 k-points): 36 s on 4 vCPUs (AMD EPYC)."]}}